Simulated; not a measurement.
{"series": "Local modes of C_S–v_S in bulk 2H-MoS₂, by charge", "what_changes": "the charge", "about": "These values are gathered from the members' own records, and the series may have further members that aren't given here. A pair of members is compared in the methods that have both. The methods disagree on it if two put it in opposite orders, each by more than any stated margin, and it's otherwise too close to tell if one is within that margin. Signs are counted likewise. A percentage is null where the mean size is within the margin. Agreement between methods doesn't show that they're right.", "quantities": [{"quantity": "the harmonic wavenumber of the highest local vibrational mode of the defect's light atoms and their neighbours, in cm⁻¹", "methods_and_checks": ["Plane-wave PAW DFT in VASP, by finite displacements, in cells of 64 to 224 sites. Each method relaxes the defect itself, on one fixed lattice. A mode counts as local only outside the host's phonon bands, so a defect with none may still vibrate faster than one whose mode lies in a gap between them. Another method's value is for the mode that is highest in r²SCAN, though it may not be that method's own highest. It's r²SCAN's value times their ratio, which may be from a smaller cell or fewer k-points. A small v is a vacancy. For modes of heavier atoms, r²SCAN passed a check against 45 measured lines in semiconductors, with none in an oxide. It found no mode for one. Its harmonic values of the rest were 2.0% off on average and 9% at worst, and its changes between defects in one host were 8% off, with the right sign in 269 of the 270 that were over 3%. HSE06 was about 2% off, and PBEsol and RPBE 3 to 4% too low."], "members": [{"member": "-2", "note": "In r²SCAN it lies 48% above the host's phonon bands. The light atom with the largest share is C (94%), which is nearest to Mo at 1.97 Å and Mo at 1.97 Å.", "r²SCAN": 704.0, "HSE06": 697.0, "PBEsol": 698.0, "RPBE": 693.0}, {"member": "-1", "note": "In r²SCAN it lies 54% above the host's phonon bands. The light atom with the largest share is C (93%), which is nearest to Mo at 1.96 Å and Mo at 1.96 Å.", "r²SCAN": 732.0, "HSE06": 739.0, "PBEsol": 718.0, "RPBE": 715.0}, {"member": "0", "note": "In r²SCAN it lies 55% above the host's phonon bands. The light atom with the largest share is C (93%), which is nearest to Mo at 1.96 Å and Mo at 1.96 Å.", "r²SCAN": 739.0, "HSE06": 746.0, "PBEsol": 721.0, "RPBE": 717.0}], "agreement": {"margin": 10.0, "all methods": {"on_each_member's_sign": {"agree": 3, "disagree": 0}, "on_each_pair's_order": {"agree": 2, "disagree": 0, "too_close_to_tell": 1}}, "HSE06 against r²SCAN": {"on_each_member's_sign": {"agree": 3, "disagree": 0}, "on_each_pair's_order": {"agree": 2, "disagree": 0, "too_close_to_tell": 1}, "mean_difference": 2.33, "mean_absolute_difference_as_percent_of_the_mean_size": 1.0, "mean_absolute_difference_in_changes_between_members_as_percent_of_their_mean_size": 40.0}, "PBEsol against r²SCAN": {"on_each_member's_sign": {"agree": 3, "disagree": 0}, "on_each_pair's_order": {"agree": 2, "disagree": 0, "too_close_to_tell": 1}, "mean_difference": -12.7, "mean_absolute_difference_as_percent_of_the_mean_size": 1.7, "mean_absolute_difference_in_changes_between_members_as_percent_of_their_mean_size": 34.3}, "RPBE against r²SCAN": {"on_each_member's_sign": {"agree": 3, "disagree": 0}, "on_each_pair's_order": {"agree": 2, "disagree": 0, "too_close_to_tell": 1}, "mean_difference": -16.7, "mean_absolute_difference_as_percent_of_the_mean_size": 2.3, "mean_absolute_difference_in_changes_between_members_as_percent_of_their_mean_size": 31.4}}}]}